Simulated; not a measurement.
{"film": "amorphous InGaZnO₄", "defect": "an oxygen vacancy", "series": "Oxygen vacancies in amorphous InGaZnO₄, from site to site", "method": "Plane-wave PAW DFT in our DFT code, at the one k-point (¼, ¼, ¼) and at the film's own fixed lattice. r²SCAN found the structures, with the middle of a smooth cutoff at 330 eV in the searches and then at 540 eV. HSE06, DD-PBE0 and HISS are single points at those structures, at 510 eV. DD-PBE0 has 1/ε∞ = 0.276 of exact exchange, by the film's calculated ε∞, and HISS is a double range-separated hybrid. An even number of electrons was relaxed without spin, and then tested for a lower magnetic state in r²SCAN, but in the hybrids only at saddles with a narrow gap. \"HSE06, relaxed\" is no single point, but has each structure converged again in HSE06. At each charge DFT relaxed starting structures about the site, and for a full shell that stayed there a learned potential proposed more. The lowest form at the site was taken, which needn't be the lowest in the cell. Where hops were searched, it then settled, step by step, into any lower minimum that it reaches with its electrons kept, either over less than 0.2 eV or, if that minimum is no hop away, by a way no higher than its lowest hop. Values are for the settled form unless they say otherwise. A vacancy lies at that O site of the perfect film which is left over when all O are matched to those by the least movement, so it can move while trapped electrons stay on some of the same metals. An ionised one often settles at another site, and its main level then includes that move. Annealing, which wasn't done, would let an ionised one find lower sites and the glass close up further about it, and so raise its levels. A hop moves an O or H by over 1.5 Å to another site, or changes what an H is bonded to. It keeps any trapped electrons at every minimum and saddle on its way, and in r²SCAN has a barrier back of at least 0.15 eV. Its barrier is r²SCAN's highest saddle over the start, with no zero-point energy or correction for images. Where it has several, those within 0.1 eV of that one were tested too, and some lower ones, as where its prefactor is large. Its rate adds the waiting time over any of them that lengthens the wait by a quarter or more in some method. An untested one may still be the slowest. A rate is along that one way, and counts no time in any minimum but the start. A hop's end may fall further. A single hop may be undone, so these aren't the activation energies of diffusion. Climbing-image nudged elastic bands (NEBs) ran towards the likeliest neighbouring minima. A saddle was sought at each hump, and any that converged was relaxed down both sides, until saddles, or NEBs with no hump, joined the two ends, or a few rounds had run. The lowest hops found are given, with each sort of end in turn. Rates are from harmonic transition-state theory with quantum modes and no thermal expansion, times Skodje and Truhlar's tunnelling factor for a parabolic barrier. A prefactor is one saddle's rate divided by exp(−barrier/kT), so it includes the zero-point energy, which the barrier leaves out. Every method's rate has r²SCAN's prefactor, in which any other mode within 15 cm⁻¹ of zero counts as 15. The modes are the whole cell's, at the lower cutoff. Structures and charges are r²SCAN's. In, Ga and Zn count as bonded to O within 2.65, 2.35 and 2.5 Å, and to H within 2.45, 2.2 and 2.25. A bond to O is broken or made if it passes that by 0.15 Å on both sides. Coordinates are in Å from the O, the vacant site, the H or the middle of two H.", "film's_making": "The film is modelled by 8 cubic, periodic and stoichiometric cells of 168 atoms, with no surface and no hydrogen of their own. A learned potential cooled each from a melt, at 10 K/ps from 1,900 to 700 K, at no pressure. r²SCAN relaxed the cells to zero pressure, though a cube keeps a shear stress of about 1 GPa, and aged them: it put a vacancy (neutral, and +2) or a proton at each O, or a hydride beside each metal atom, relaxed, undid that and relaxed again, and kept any form that was over 0.04 eV lower with no O–O or metal–metal bond. A wider search can still find lower ones. A sputtered or ALD film isn't made so, and its structure may differ.", "known_errors": "At 34 sites r²SCAN's search was repeated with twice the effort and another seed. Of their 50 lowest barriers, 37 stayed within 0.05 eV. The rest moved by a median of 24%, and three several-fold, mostly as the defect began in another form. At the full cutoff and with opposite finite differences, 12 hops' r²SCAN prefactors moved by 0.08 of a decade (root mean square; 20%), but the harmonic approximation itself wasn't tested. Converged again in cells eight times as large, in r²SCAN at the lower cutoff, 61 barriers moved by 0.10 eV (root mean square; 12% of their mean), and most where the defect rearranges the film widely. Nine more had saddles whose filled level lay over r²SCAN's conduction edge or within 0.3 eV of it, and at least four of those ionised. Even with their electrons kept at the defect, the nine fell by 25% on average (17% in HSE06 at those structures), and two by over 75%. At the same structures, 31 r²SCAN barriers differed in VASP by 0.05 eV (root mean square; 6%). Against the RPA at the same structures, 36 barriers of defects with H were on average 12% lower in r²SCAN, and 7 to 8% in HSE06 and DD-PBE0, while HISS's scattered by 12%. For 24 of bare vacancies, the root mean square difference was 5% in HSE06 and DD-PBE0, 10% in r²SCAN and 14% in HISS. ", "lab_check": "We found no measured barrier or rate that is known to be this defect's, so these values are unchecked. Models of films' anneals and transistors' drift that were built on like calculations have missed their tests against measurements.", "cell": {"atoms": "In24 Ga24 Zn24 O96", "side_Å": 12.96, "film's_density_g/cm³": 5.84}, "site": "cell 4, site 136 (In3Ga), an O that was chosen at random, apart from its cell's others", "charges": [{"charge": "+2", "start": {"vacant_O_site_in_the_perfect_film": {"its_metals_(and_how_many_O_each_has)": "Ga at 2.02 Å (6 O), In at 2.11 Å (4 O), In at 2.16 Å (5 O), In at 2.29 Å (6 O)", "Bader_charge_e": -1.3, "electron's_potential_energy_over_the_mean_at_O_eV": 0.02}}, "search": "13 relaxations at neighbouring places, 18 NEBs and 26 saddles, after pooling with another search in this cell", "hops": [{"hop": "the vacancy moves", "saddles_on_the_way": 4, "at_the_highest": "a rearrangement on the way", "film's_change": {"furthest_move": "O by 1.75 Å", "move_over_0.5_Å": "2 O, 1 Ga, 1 Zn and 1 In", "bonds_broken": "2 In–O, 1 Ga–O and 3 Zn–O", "bonds_made": "2 In–O, 1 Ga–O and 3 Zn–O"}, "saddle": {"its_unstable_mode_moves_most": "Ga", "moving_O's_metals": "Ga at 1.83 Å (4 O), Zn at 1.88 Å (3 O)", "atoms_within_3.5_Å_of_the_moving_O_xyz": "O 0.00 0.00 0.00; Ga -0.11 0.78 1.65; Zn -1.42 -1.23 0.01; Ga 2.18 -0.59 -1.02; Zn 0.22 1.73 -2.24; O 1.88 0.86 -2.06; O -0.47 2.63 1.29; O -1.42 0.01 2.75; O 2.98 -0.70 0.68; O 1.36 1.02 2.68; In -1.98 2.48 -0.17; O 1.81 -2.39 -1.12; O -3.10 0.85 0.45; O -1.62 2.09 -2.11; O -1.48 -2.83 1.26; O -2.84 -1.56 -1.16", "imaginary_wavenumber_cm⁻¹": 85}, "end": {"metals_about_the_emptied_site": "Ga2Zn"}, "end_over_the_start_eV": {"r²SCAN": -0.27, "HSE06": -0.34, "DD-PBE0": -0.36, "HISS": -0.46}, "barrier_eV": {"r²SCAN": 0.39, "HSE06": 0.35, "DD-PBE0": 0.35, "HISS": 0.31, "HSE06, relaxed": 0.36}, "barrier's_range_across_methods": {"eV": 0.07, "percent_of_their_mean": 21}, "zero-point_change_eV": 0.01, "other_saddles_that_slow_it": [{"over_r²SCAN's_highest_eV": {"r²SCAN": -0.06, "HSE06": -0.07, "DD-PBE0": -0.07, "HISS": -0.06}, "imaginary_wavenumber_cm⁻¹": 66, "zero-point_change_eV": 0.01, "prefactor_THz": {"100 °C": 2.7, "250 °C": 2.9, "400 °C": 3.0}}], "rates": {"100 °C": {"prefactor_THz": 7.3, "log10_of_the_rate_per_second": {"r²SCAN": 7.5, "HSE06": 8.0, "DD-PBE0": 8.1, "HISS": 8.5, "HSE06, relaxed": 7.9}, "range_in_decades": 1.0}, "250 °C": {"prefactor_THz": 8.0, "log10_of_the_rate_per_second": {"r²SCAN": 8.9, "HSE06": 9.3, "DD-PBE0": 9.4, "HISS": 9.7, "HSE06, relaxed": 9.3}, "range_in_decades": 0.7}, "400 °C": {"prefactor_THz": 8.3, "log10_of_the_rate_per_second": {"r²SCAN": 9.7, "HSE06": 10.0, "DD-PBE0": 10.1, "HISS": 10.3, "HSE06, relaxed": 10.0}, "range_in_decades": 0.6}}, "notes": ["At the end, relaxing in HSE06 led to another structure, with a move of 0.9 Å, so that has no value.", "Its rates count the other saddle given too, while the barrier and the prefactor beside them are those of r²SCAN's highest alone. A height over it is from single points at both saddles, as the search left them, with spin tested only at a narrow gap. Relaxed HSE06 takes HSE06's."]}, {"hop": "the vacancy moves", "saddles_on_the_way": 3, "film's_change": {"furthest_move": "O by 2.09 Å", "move_over_0.5_Å": "4 O, 1 In and 2 Ga", "bonds_broken": "3 In–O, 2 Ga–O and 1 Zn–O", "bonds_made": "2 In–O and 3 Ga–O"}, "saddle": {"its_unstable_mode_moves_most": "O", "moving_O's_metals": "Ga at 1.80 Å (4 O), In at 2.00 Å (4 O), In at 2.36 Å (6 O)", "atoms_within_3.5_Å_of_the_moving_O_xyz": "O 0.00 0.00 0.00; Ga 0.27 1.55 -0.87; In 0.80 -1.62 0.84; In -2.29 -0.37 0.42; O -1.13 -1.68 1.62; O -2.04 1.73 0.30; O 2.00 1.35 -1.68; O -0.84 1.75 -2.28; O 1.58 -1.76 -2.04; O 0.65 3.13 0.00", "imaginary_wavenumber_cm⁻¹": 60}, "end": {"metals_about_the_emptied_site": "In3Ga"}, "end_over_the_start_eV": {"r²SCAN": 0.03, "HSE06": -0.07, "DD-PBE0": -0.09, "HISS": -0.18, "HSE06, relaxed": -0.07}, "barrier_eV": {"r²SCAN": 0.45, "HSE06": 0.43, "DD-PBE0": 0.42, "HISS": 0.4, "HSE06, relaxed": 0.42}, "barrier's_range_across_methods": {"eV": 0.05, "percent_of_their_mean": 13}, "zero-point_change_eV": 0.03, "other_saddles_that_slow_it": [{"over_r²SCAN's_highest_eV": {"r²SCAN": 0.0, "HSE06": 0.01, "DD-PBE0": 0.02, "HISS": 0.05}, "imaginary_wavenumber_cm⁻¹": 112, "zero-point_change_eV": 0.02, "prefactor_THz": {"100 °C": 0.59, "250 °C": 0.66, "400 °C": 0.69}}, {"over_r²SCAN's_highest_eV": {"r²SCAN": -0.09, "HSE06": -0.08, "DD-PBE0": -0.07, "HISS": -0.05}, "imaginary_wavenumber_cm⁻¹": 71, "zero-point_change_eV": 0.02, "prefactor_THz": {"100 °C": 0.5, "250 °C": 0.57, "400 °C": 0.6}}], "rates": {"100 °C": {"prefactor_THz": 0.6, "log10_of_the_rate_per_second": {"r²SCAN": 5.4, "HSE06": 5.6, "DD-PBE0": 5.6, "HISS": 5.5, "HSE06, relaxed": 5.7}, "range_in_decades": 0.3}, "250 °C": {"prefactor_THz": 0.7, "log10_of_the_rate_per_second": {"r²SCAN": 7.1, "HSE06": 7.3, "DD-PBE0": 7.3, "HISS": 7.3, "HSE06, relaxed": 7.4}, "range_in_decades": 0.2}, "400 °C": {"prefactor_THz": 0.75, "log10_of_the_rate_per_second": {"r²SCAN": 8.1, "HSE06": 8.3, "DD-PBE0": 8.3, "HISS": 8.2, "HSE06, relaxed": 8.3}, "range_in_decades": 0.2}}, "notes": ["Its rates count the other saddles given too, while the barrier and the prefactor beside them are those of r²SCAN's highest alone. A height over it is from single points at both saddles, as the search left them, with spin tested only at a narrow gap. Relaxed HSE06 takes HSE06's."]}, {"hop": "the vacancy moves", "saddles_on_the_way": 3, "at_the_highest": "a rearrangement on the way", "film's_change": {"furthest_move": "O by 1.98 Å", "move_over_0.5_Å": "4 O, 1 In and 1 Ga", "bonds_broken": "3 In–O, 2 Ga–O and 1 Zn–O", "bonds_made": "2 In–O, 4 Ga–O and 1 Zn–O"}, "saddle": {"its_unstable_mode_moves_most": "In", "moving_O's_metals": "Ga at 1.85 Å (5 O), In at 2.25 Å (5 O), In at 2.41 Å (5 O)", "atoms_within_3.5_Å_of_the_moving_O_xyz": "O 0.00 0.00 0.00; Ga 1.76 0.16 0.54; In -0.39 -1.22 -1.85; In -0.54 -0.86 2.19; O 1.14 0.55 2.34; Ga -2.68 -0.10 -0.15; O -2.19 1.32 -1.22; In -0.78 2.66 -0.79; O -2.18 -1.69 -0.90; O -2.42 -0.16 1.65; O 2.74 -0.33 -1.19; O 1.01 -2.64 -1.28; O 2.48 -1.55 1.04; O 0.46 0.17 -3.17; O -0.74 3.10 1.20; O 3.09 1.50 0.47", "imaginary_wavenumber_cm⁻¹": 86}, "end": {"metals_about_the_emptied_site": "In2Ga"}, "end_over_the_start_eV": {"r²SCAN": 0.41, "HSE06": 0.34, "DD-PBE0": 0.33, "HISS": 0.28, "HSE06, relaxed": 0.33}, "barrier_eV": {"r²SCAN": 0.77, "HSE06": 0.78, "DD-PBE0": 0.79, "HISS": 0.84, "HSE06, relaxed": 0.78}, "barrier's_range_across_methods": {"eV": 0.07, "percent_of_their_mean": 9}, "zero-point_change_eV": 0.0, "rates": {"100 °C": {"prefactor_THz": 3.1, "log10_of_the_rate_per_second": {"r²SCAN": 2.1, "HSE06": 2.0, "DD-PBE0": 1.9, "HISS": 1.1, "HSE06, relaxed": 2.0}, "range_in_decades": 1.0}, "250 °C": {"prefactor_THz": 3.2, "log10_of_the_rate_per_second": {"r²SCAN": 5.1, "HSE06": 5.0, "DD-PBE0": 4.9, "HISS": 4.4, "HSE06, relaxed": 5.0}, "range_in_decades": 0.7}, "400 °C": {"prefactor_THz": 3.3, "log10_of_the_rate_per_second": {"r²SCAN": 6.7, "HSE06": 6.7, "DD-PBE0": 6.6, "HISS": 6.2, "HSE06, relaxed": 6.7}, "range_in_decades": 0.5}}}, {"hop": "the vacancy moves", "saddles_on_the_way": 1, "film's_change": {"furthest_move": "O by 2.08 Å", "move_over_0.5_Å": "4 O and 1 Ga", "bonds_broken": "2 In–O, 2 Ga–O and 1 Zn–O", "bonds_made": "2 In–O, 2 Ga–O and 1 Zn–O"}, "saddle": {"its_unstable_mode_moves_most": "O", "moving_O's_metals": "Ga at 1.89 Å (5 O), In at 2.04 Å (6 O)", "atoms_within_3.5_Å_of_the_moving_O_xyz": "O 0.00 0.00 0.00; Ga -1.05 1.31 0.88; In 1.87 -0.79 -0.19; In -0.21 -1.34 2.33; O -2.13 1.56 -0.61; In 0.61 1.25 -2.37; O -0.64 0.65 2.63; O 0.90 -2.24 -1.49; O 0.00 2.84 1.22; In -0.99 -2.01 -2.21; O -0.80 -0.14 -3.06; O 2.17 -0.93 2.21; O 2.43 0.04 -2.19; Zn 1.84 2.88 0.63", "imaginary_wavenumber_cm⁻¹": 171}, "end": {"metals_about_the_emptied_site": "In2GaZn"}, "end_over_the_start_eV": {"r²SCAN": 1.12, "HSE06": 1.15, "DD-PBE0": 1.17, "HISS": 1.25, "HSE06, relaxed": 1.14}, "barrier_eV": {"r²SCAN": 1.44, "HSE06": 1.5, "DD-PBE0": 1.52, "HISS": 1.63, "HSE06, relaxed": 1.48}, "barrier's_range_across_methods": {"eV": 0.2, "percent_of_their_mean": 13}, "zero-point_change_eV": -0.03, "rates": {"100 °C": {"prefactor_THz": 170.0, "log10_of_the_rate_per_second": {"r²SCAN": -5.2, "HSE06": -6.0, "DD-PBE0": -6.3, "HISS": -7.8, "HSE06, relaxed": -5.8}, "range_in_decades": 2.7}, "250 °C": {"prefactor_THz": 160.0, "log10_of_the_rate_per_second": {"r²SCAN": 0.4, "HSE06": -0.3, "DD-PBE0": -0.5, "HISS": -1.5, "HSE06, relaxed": -0.1}, "range_in_decades": 1.9}, "400 °C": {"prefactor_THz": 160.0, "log10_of_the_rate_per_second": {"r²SCAN": 3.4, "HSE06": 2.9, "DD-PBE0": 2.8, "HISS": 2.0, "HSE06, relaxed": 3.1}, "range_in_decades": 1.5}}}]}, {"charge": "0", "start": {"vacant_O_site_in_the_perfect_film": {"its_metals_(and_how_many_O_each_has)": "Ga at 2.02 Å (6 O), In at 2.11 Å (4 O), In at 2.16 Å (5 O), In at 2.29 Å (6 O)", "Bader_charge_e": -1.3, "electron's_potential_energy_over_the_mean_at_O_eV": 0.02}, "trapped_electrons": {"of_the_highest_filled_level": "In with 3 O has 20% (and gains 0.65 e), In with 5 O has 8% (and gains 0.22 e)", "closest_of_those_metals": "In–In at 3.40 Å, against 3.95 in the perfect film"}}, "search": "14 relaxations at neighbouring places, 12 NEBs and 8 saddles", "ionising": "It can give electrons to the conduction band. In r²SCAN the lowest such way found has its top 0.00 eV over the start. That is only an upper bound, and has no rate, since the band lies well over its true edge at this k-point.", "hops": "None with a converged saddle and its electrons trapped all the way was found within about 3.5 eV, which doesn't show that there is none."}], "note_on_the_runs": "A run of rough relaxations has up to four, with the time of all and the steps of the longest.", "run_times": ["rough r²SCAN relaxations of a search, in our DFT code, 8 runs (167 atoms): 34 to 439 s each on 8 vCPUs (AMD EPYC, Intel Xeon).", "rough r²SCAN bands, with their saddles and descents, in our DFT code, 30 runs (167 atoms): 127 to 1,122 s each on 8 vCPUs (AMD EPYC, Intel Xeon).", "a rough r²SCAN saddle and its descents, in our DFT code, 3 runs (167 atoms): 213 to 379 s each on 4 vCPUs (AMD EPYC, AMD EPYC 9755).", "r²SCAN saddle search and single point, in our DFT code, 4 runs (167 atoms): 244 to 396 s each on 8 vCPUs (AMD EPYC, AMD EPYC 9755).", "single points in HSE06, DD-PBE0, HISS, with the search for lower states, in our DFT code, 4 runs (167 atoms): 38 to 62 s each on one H100.", "HSE06 saddle search and single point, in our DFT code (167 atoms): 29 s on one H100.", "r²SCAN relaxation and single point, in our DFT code, 5 runs (167 atoms): 223 to 311 s each on 8 vCPUs (AMD EPYC, AMD EPYC 9755).", "HSE06 relaxation and single point, in our DFT code (167 atoms): 30 s on one H100.", "the whole cell's rough r²SCAN force constants, by finite differences, in our DFT code, 4 runs (167 atoms): 162 to 200 s each on one H200.", "the whole cell's rough r²SCAN force constants, by finite differences, in our DFT code, 6 runs (167 atoms): 176 to 213 s each on one H100.", "HSE06 saddle search and single point, in our DFT code, 3 runs (167 atoms): 32 to 44 s each on one H200.", "HSE06 relaxation and single point, in our DFT code, 3 runs (167 atoms): 21 to 26 s each on one H200.", "single points in HSE06, DD-PBE0, HISS, with the search for lower states, in our DFT code, 4 runs (167 atoms): 38 to 59 s each on one H200.", "single points in r²SCAN, HSE06, DD-PBE0, HISS, with the search for lower states, in our DFT code, 8 runs (167 atoms): 40 to 48 s each on one H100."]}